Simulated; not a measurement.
{"material": "P-3m1 CaMg₂N₂(10-11) on P2/c ZnWO₄(010)", "family": "junctions of semiconductors and insulators", "design": {"substrate": "ZnWO4", "film": "CaMg2N2", "fit": 1}, "method": "One abrupt interface between two stoichiometric slabs in vacuum, at 0 K, with the film strained to the substrate. Indices are on the axes of each space group's standard setting. Each crystal was relaxed beforehand in r²SCAN+rVV10 in VASP. The learned potential PET-MAD ranked its faces and endings, and with D3 chose the arrangement, and but for magnetic metals and some other magnets set the film's thinning and inner displacements and each slab's far face, which DFT holds as they are. r²SCAN+rVV10 in our DFT code (PAW, 480 eV, dipole correction) relaxed up to 6 Å on each side of the interface, and the same atoms of each slab alone, for up to three pairs of endings. The values are those of the pair with the highest work of separation less the cost of its two cuts, which is the potential's less what the bare slabs gain in DFT. Band edges are those of the unstrained bulk crystals in HSE06, plus any spin–orbit shift from r²SCAN in VASP, lined up by the atoms' potentials in each slab's middle, and followed to the interface along any field there.", "check_against_measurements": {"summary": "The valence offsets were compared with published measurements on 103 pairs, whatever face was measured, and the conduction offsets on 40, many of them derived from measured gaps. They were 0.91 and 0.93 eV off (root mean square). Half of the valence offsets were within 0.38 eV, but 19 missed by over 1 eV, and the worst by 3.9 eV. Sorted afterwards, those with a face that is said to be made neutral by a partly filled plane, or with a warning of a field, did no better than predicting no change, and those with a gap of over 6 eV were about 1.2 eV off. The work and the dipole are unchecked. About a fifth of the library was added after this comparison: most of its magnets, ordered alloys and semimetals, every crystal of over 24 atoms, and those with Pr, Nd or a noble gas.", "properties": {"valence offset": {"bar": "missed, with a mean error in a change of 0.92 eV, against a bar of 0.35 and 1.76 for predicting no change", "least_change_taken_as_resolved": "0.95 eV"}, "conduction offset": {"bar": "missed, with a mean error in a change of 0.70 eV, against a bar of 0.35 and 1.42 for predicting no change", "least_change_taken_as_resolved": "0.95 eV"}}}, "warnings": ["Nothing tests how far the two crystals would react in time, or whether this interface could be grown. Other faces, endings or oxygen contents can give very different values."], "caution": "Some of these results are doubtful; see the notes after them.", "substrate": {"formula": "ZnWO4", "space_group": "P2/c", "lattice_lengths_A": [4.661, 5.689, 4.908], "face": "(010)", "cells_in_the_ending": 1, "outer_planes_before_relaxing": "O₂, Zn at 0.3 Å, W at 1.1 Å, O₂ at 1.6 Å", "on_the_relaxed_bare_face": "each element's outermost atom lies at a depth of 0.0 Å for O, 0.5 Å for Zn and 1.1 Å for W", "hse06_gap_eV": 4.35, "r2scan_rvv10_gap_without_spin_orbit_coupling_eV": 3.26, "spin_orbit_coupling_included": true, "bare_ionisation_energy_eV": 8.18, "bare_electron_affinity_eV": 3.83}, "film": {"formula": "CaMg2N2", "space_group": "P-3m1", "lattice_lengths_A": [3.523, 3.523, 6.041], "face": "(10-11)", "cells_in_the_ending": 1, "outer_planes_before_relaxing": "Mg, CaN at 0.7 Å, N at 1.0 Å, Mg at 1.7 Å", "on_the_relaxed_bare_face": "each element's outermost atom lies at a depth of 0.0 Å for Mg, 0.5 Å for N and 0.6 Å for Ca", "note": "The lattice lengths are the unstrained crystal's, and the bare levels the strained film's.", "hse06_gap_eV": 3.31, "r2scan_rvv10_gap_without_spin_orbit_coupling_eV": 2.78, "spin_orbit_coupling_included": false, "bare_ionisation_energy_eV": 3.55, "bare_electron_affinity_eV": 0.24}, "fit": "3 cells of CaMg₂N₂(10-11) on 3 of ZnWO₄(010), with [11-2-3] along [10-1], in 68.6 Å² and 249 atoms; the film is strained by −0.4% and −3.6% in the plane and +1.5% along its normal", "values": {"valence_offset_eV": 3.54, "conduction_offset_eV": 2.5, "work_of_separation_J_per_m2": 1.03, "shortest_distance_across_A": 1.97, "interface_dipole_eV": -1.09, "alignment": "staggered (type II), with the lower conduction edge in ZnWO₄ and the higher valence edge in CaMg₂N₂"}, "standard_errors": {"valence_offset_eV": 0.2, "conduction_offset_eV": 0.2, "interface_dipole_eV": 0.2}, "definitions": {"valence_offset_eV": "The film's valence edge less the substrate's.", "conduction_offset_eV": "The film's conduction edge less the substrate's.", "work_of_separation_J_per_m2": "The energy to part the interface into two relaxed slabs, with the film still strained.", "shortest_distance_across_A": "The shortest distance between an atom of the substrate and one of the film.", "interface_dipole_eV": "How far joining raises the film's levels against the substrate's, from where a common vacuum level puts them.", "standard_errors": "Rough allowances for tied endings, a field in a slab, charge in r²SCAN's bands or a semimetal's gap on the k-mesh. They aren't statistical, and leave out the method's own error."}, "search": ["the learned potential PET-MAD, with D3's dispersion, relaxed 32 placings, and has a work of separation of 1.27 J/m² for this one", "ZnWO₄ ends, before relaxing and in one cell of its face, in O₂, Zn at 0.3 Å, W at 1.1 Å, O₂ at 1.6 Å", "CaMg₂N₂ ends, before relaxing and in one cell of its face, in Mg, CaN at 0.7 Å, N at 1.0 Å, Mg at 1.7 Å"], "other_endings": [], "bonding": "shortest distance across 1.97 Å (Mg–O, the film's atom first); contacts within 1.17 times their covalent radii and 0.7 Å of both atoms' shortest: Mg–O 4.4 per nm² at 1.97–2.25 Å, N–Zn 1.5 per nm² at 2.01 Å, Ca–O 4.4 per nm² at 2.41–2.64 Å", "structure": {"cell_A": [[4.702, 4.908, 0.0], [-9.281, 4.908, 0.0], [0.0, 0.0, 56.0]], "symbols": "O O Zn W O O O O W Zn O O O O Zn W O O O O W Zn O O O O Zn W O O O O W Zn O O O O Zn W O O O O W Zn O O O O Zn W O O O O W Zn O O O O Zn W O O O O W Zn O O O O Zn W O O O O W Zn O O O O Zn W O O O O W Zn O O O O Zn W O O O O W Zn O O O O Zn W O O O O W Zn O O O O Zn W O O O O W Zn O O O O Zn W O O O O W Zn O O Mg N Ca N Mg Mg N Ca N Mg Mg N Ca N Mg Mg N Ca N Mg Mg N Ca N Mg Mg N Ca N Mg Mg N Ca N Mg Mg N Ca N Mg Mg N Ca N Mg Mg N Ca N Mg Mg N Ca N Mg Mg N Ca N Mg Mg N Ca N Mg Mg N Ca N Mg Mg N Ca N Mg Mg N Ca N Mg Mg N Ca N Mg Mg N Ca N Mg Mg N Ca N Mg Mg N Ca N Mg Mg N Ca N Mg", "substrate_atoms": 144, "positions_from_the_learned_potential_A": [[-8.09, 4.59, 7.36], [-1.14, 7.69, 7.36], [-4.62, 6.14, 7.89], [-6.97, 3.69, 8.4], [-3.31, 7.09, 8.93], [-1.26, 5.18, 8.93], [-1.25, 7.66, 10.11], [-7.97, 4.62, 10.11], [-2.28, 6.14, 10.58], [-4.63, 3.68, 11.32], [-1.09, 5.38, 11.68], [-3.47, 6.89, 11.67], [-8.15, 4.43, 13.05], [-1.07, 7.84, 13.05], [-4.61, 6.14, 13.37], [-6.96, 3.68, 14.16], [-3.29, 7.05, 14.6], [-1.27, 5.22, 14.6], [-1.25, 7.68, 15.8], [-7.97, 4.59, 15.8], [-2.28, 6.14, 16.24], [-4.63, 3.68, 17.03], [-1.09, 5.38, 17.35], [-3.47, 6.89, 17.35], [-8.15, 4.43, 18.74], [-1.07, 7.84, 18.74], [-4.61, 6.14, 19.06], [-6.96, 3.68, 19.85], [-3.29, 7.05, 20.29], [-1.27, 5.22, 20.29], [-1.25, 7.68, 21.49], [-7.97, 4.59, 21.49], [-2.28, 6.14, 21.93], [-4.63, 3.68, 22.72], [-1.09, 5.38, 23.04], [-3.47, 6.89, 23.04], [-8.16, 4.44, 24.39], [-1.04, 7.84, 24.38], [-4.62, 6.15, 24.63], [-6.93, 3.72, 25.45], [-3.31, 7.08, 25.9], [-1.29, 5.25, 25.97], [-1.27, 7.7, 27.07], [-7.96, 4.62, 27.08], [-2.41, 6.23, 27.53], [-4.62, 3.57, 28.18], [-1.18, 5.54, 28.62], [-3.51, 7.16, 28.64], [1.23, 4.59, 7.36], [-5.8, 7.69, 7.36], [0.0, 1.24, 7.89], [2.36, 3.69, 8.4], [1.31, 2.19, 8.93], [-5.92, 5.18, 8.93], [-5.91, 7.66, 10.11], [1.35, 4.62, 10.11], [-6.94, 6.14, 10.58], [-4.59, 8.59, 11.32], [-5.75, 5.38, 11.68], [1.15, 1.98, 11.67], [1.17, 4.43, 13.05], [-5.73, 7.84, 13.05], [0.01, 1.23, 13.37], [2.36, 3.68, 14.16], [1.33, 2.14, 14.6], [-5.93, 5.22, 14.6], [-5.91, 7.68, 15.8], [1.35, 4.59, 15.8], [-6.94, 6.14, 16.24], [-4.59, 8.59, 17.03], [-5.75, 5.38, 17.35], [1.15, 1.98, 17.35], [1.17, 4.43, 18.74], [-5.73, 7.84, 18.74], [0.01, 1.23, 19.06], [2.36, 3.68, 19.85], [1.33, 2.14, 20.29], [-5.93, 5.22, 20.29], [-5.91, 7.68, 21.49], [1.35, 4.59, 21.49], [-6.94, 6.14, 21.93], [-4.59, 8.59, 22.72], [-5.75, 5.38, 23.04], [1.15, 1.98, 23.04], [1.14, 4.45, 24.5], [-5.78, 7.87, 24.51], [-0.01, 1.19, 24.73], [2.29, 3.68, 25.6], [1.32, 2.12, 26.03], [-5.9, 5.23, 25.93], [-5.94, 7.62, 27.24], [1.29, 4.62, 27.33], [-6.89, 6.07, 27.66], [-4.64, 8.73, 28.09], [-5.78, 5.11, 28.73], [1.21, 1.85, 28.78], [-3.43, 4.59, 7.36], [-1.18, 2.78, 7.36], [0.05, 6.14, 7.89], [-2.31, 3.69, 8.4], [-3.35, 2.19, 8.93], [3.4, 5.18, 8.93], [-1.3, 2.75, 10.11], [-3.31, 4.62, 10.11], [-2.32, 1.23, 10.58], [0.03, 3.68, 11.32], [3.57, 5.38, 11.68], [-3.51, 1.98, 11.67], [-3.49, 4.43, 13.05], [-1.11, 2.93, 13.05], [0.05, 6.14, 13.37], [-2.3, 3.68, 14.16], [-3.33, 2.14, 14.6], [3.39, 5.22, 14.6], [-1.29, 2.77, 15.8], [-3.31, 4.59, 15.8], [2.38, 6.14, 16.24], [0.03, 3.68, 17.03], [3.57, 5.38, 17.35], [-3.51, 1.98, 17.35], [-3.49, 4.43, 18.74], [-1.11, 2.93, 18.74], [0.05, 6.14, 19.06], [-2.3, 3.68, 19.85], [-3.33, 2.14, 20.29], [3.39, 5.22, 20.29], [-1.29, 2.77, 21.49], [-3.31, 4.59, 21.49], [2.38, 6.14, 21.93], [0.03, 3.68, 22.72], [3.57, 5.38, 23.04], [-3.51, 1.98, 23.04], [-3.46, 4.39, 24.48], [-1.09, 2.9, 24.5], [0.07, 6.16, 24.7], [-2.26, 3.68, 25.58], [-3.31, 2.14, 26.08], [3.37, 5.2, 26.09], [-1.24, 2.76, 27.35], [-3.34, 4.64, 27.2], [-2.33, 1.25, 27.7], [0.03, 3.74, 28.76], [3.43, 5.17, 28.85], [-3.4, 2.17, 28.85], [-1.37, 5.04, 48.64], [-2.46, 6.71, 48.09], [-4.65, 2.68, 48.01], [-2.26, 3.38, 47.65], [-3.37, 5.02, 46.98], [-2.2, 7.13, 46.02], [-0.21, 7.13, 45.32], [-5.57, 4.62, 45.14], [-3.13, 5.41, 44.94], [-1.13, 5.43, 44.3], [-4.68, 2.59, 43.23], [-5.79, 4.23, 42.55], [-3.35, 5.01, 42.39], [-0.92, 5.78, 42.23], [-2.02, 7.42, 41.55], [-5.59, 4.57, 40.47], [-3.6, 4.58, 39.79], [-1.16, 5.35, 39.62], [-1.82, 7.76, 39.46], [-4.54, 2.86, 38.78], [-3.4, 4.92, 37.7], [-1.41, 4.92, 37.02], [-2.07, 7.33, 36.86], [-4.34, 3.2, 36.7], [-2.35, 3.2, 36.02], [-1.19, 5.26, 34.93], [-2.28, 6.93, 34.36], [-4.55, 2.8, 34.09], [-2.11, 3.57, 33.96], [-3.25, 5.17, 33.25], [-2.06, 7.3, 32.33], [-0.08, 7.33, 31.65], [-2.53, 3.11, 31.07], [-2.93, 5.57, 31.28], [-0.98, 5.76, 30.57], [-4.47, 6.67, 48.64], [-5.55, 8.35, 48.09], [-7.74, 4.32, 48.01], [-5.36, 5.02, 47.65], [-6.46, 6.65, 46.98], [-5.29, 8.76, 46.02], [-3.3, 8.76, 45.32], [0.61, 1.35, 45.14], [-6.22, 7.05, 44.94], [-4.23, 7.06, 44.3], [-7.78, 4.23, 43.23], [0.4, 0.96, 42.55], [-6.45, 6.64, 42.39], [-4.01, 7.42, 42.23], [-5.12, 9.06, 41.55], [0.6, 1.3, 40.47], [-6.69, 6.21, 39.79], [-4.26, 6.99, 39.62], [-4.92, 9.4, 39.46], [-7.63, 4.5, 38.78], [-6.49, 6.55, 37.7], [-4.5, 6.56, 37.02], [-5.16, 8.97, 36.86], [-7.43, 4.84, 36.7], [-5.44, 4.84, 36.02], [-4.29, 6.92, 34.95], [-5.38, 8.58, 34.35], [-7.63, 4.46, 34.11], [-5.22, 5.22, 33.97], [-6.33, 6.86, 33.22], [-5.1, 8.95, 32.31], [-3.13, 8.96, 31.65], [-5.55, 4.78, 31.19], [-5.98, 7.33, 31.21], [-3.98, 7.23, 30.62], [1.72, 3.4, 48.64], [0.63, 5.07, 48.09], [-1.56, 1.05, 48.01], [0.83, 1.74, 47.65], [-0.28, 3.38, 46.98], [0.89, 5.49, 46.02], [2.88, 5.49, 45.32], [-2.48, 2.98, 45.14], [-0.04, 3.77, 44.94], [1.96, 3.79, 44.3], [-1.59, 0.95, 43.23], [-2.69, 2.6, 42.55], [-0.26, 3.37, 42.39], [2.18, 4.14, 42.23], [1.07, 5.79, 41.55], [-2.5, 2.94, 40.47], [-0.51, 2.94, 39.79], [1.93, 3.72, 39.62], [1.27, 6.13, 39.46], [-1.44, 1.22, 38.78], [-0.31, 3.28, 37.7], [1.68, 3.29, 37.02], [1.02, 5.7, 36.86], [-1.24, 1.56, 36.7], [0.75, 1.57, 36.02], [1.88, 3.64, 34.92], [0.77, 5.26, 34.23], [-1.45, 1.18, 34.08], [0.97, 1.97, 33.93], [-0.16, 3.53, 33.16], [1.08, 5.68, 32.21], [3.07, 5.73, 31.71], [0.72, 1.44, 31.07], [0.22, 4.0, 30.79], [2.38, 4.13, 30.48]], "relaxed_positions_A": [[-8.09, 4.59, 7.36], [-1.14, 7.69, 7.36], [-4.62, 6.14, 7.89], [-6.97, 3.69, 8.4], [-3.31, 7.09, 8.93], [-1.26, 5.18, 8.93], [-1.25, 7.66, 10.11], [-7.97, 4.62, 10.11], [-2.28, 6.14, 10.58], [-4.63, 3.68, 11.32], [-1.09, 5.38, 11.68], [-3.47, 6.89, 11.67], [-8.15, 4.43, 13.05], [-1.07, 7.84, 13.05], [-4.61, 6.14, 13.37], [-6.96, 3.68, 14.16], [-3.29, 7.05, 14.6], [-1.27, 5.22, 14.6], [-1.25, 7.68, 15.8], [-7.97, 4.59, 15.8], [-2.28, 6.14, 16.24], [-4.63, 3.68, 17.03], [-1.09, 5.38, 17.35], [-3.47, 6.89, 17.35], [-8.15, 4.43, 18.74], [-1.07, 7.84, 18.74], [-4.61, 6.14, 19.06], [-6.96, 3.68, 19.85], [-3.29, 7.05, 20.29], [-1.27, 5.22, 20.29], [-1.25, 7.68, 21.49], [-7.97, 4.59, 21.49], [-2.28, 6.14, 21.93], [-4.63, 3.68, 22.72], [-1.09, 5.38, 23.04], [-3.47, 6.89, 23.04], [-8.16, 4.45, 24.38], [-1.06, 7.84, 24.37], [-4.62, 6.14, 24.68], [-6.94, 3.71, 25.46], [-3.31, 7.08, 25.9], [-1.3, 5.24, 25.97], [-1.26, 7.69, 27.07], [-7.97, 4.61, 27.09], [-2.39, 6.21, 27.54], [-4.62, 3.57, 28.23], [-1.18, 5.55, 28.64], [-3.5, 7.1, 28.65], [1.23, 4.59, 7.36], [-5.8, 7.69, 7.36], [0.0, 1.24, 7.89], [2.36, 3.69, 8.4], [1.31, 2.19, 8.93], [-5.92, 5.18, 8.93], [-5.91, 7.66, 10.11], [1.35, 4.62, 10.11], [-6.94, 6.14, 10.58], [-4.59, 8.59, 11.32], [-5.75, 5.38, 11.68], [1.15, 1.98, 11.67], [1.17, 4.43, 13.05], [-5.73, 7.84, 13.05], [0.01, 1.23, 13.37], [2.36, 3.68, 14.16], [1.33, 2.14, 14.6], [-5.93, 5.22, 14.6], [-5.91, 7.68, 15.8], [1.35, 4.59, 15.8], [-6.94, 6.14, 16.24], [-4.59, 8.59, 17.03], [-5.75, 5.38, 17.35], [1.15, 1.98, 17.35], [1.17, 4.43, 18.74], [-5.73, 7.84, 18.74], [0.01, 1.23, 19.06], [2.36, 3.68, 19.85], [1.33, 2.14, 20.29], [-5.93, 5.22, 20.29], [-5.91, 7.68, 21.49], [1.35, 4.59, 21.49], [-6.94, 6.14, 21.93], [-4.59, 8.59, 22.72], [-5.75, 5.38, 23.04], [1.15, 1.98, 23.04], [1.15, 4.45, 24.47], [-5.78, 7.86, 24.48], [-0.01, 1.2, 24.79], [2.31, 3.67, 25.59], [1.33, 2.13, 26.02], [-5.91, 5.22, 25.94], [-5.93, 7.63, 27.23], [1.3, 4.62, 27.28], [-6.89, 6.07, 27.67], [-4.63, 8.71, 28.17], [-5.78, 5.14, 28.73], [1.21, 1.84, 28.79], [-3.43, 4.59, 7.36], [-1.18, 2.78, 7.36], [0.05, 6.14, 7.89], [-2.31, 3.69, 8.4], [-3.35, 2.19, 8.93], [3.4, 5.18, 8.93], [-1.3, 2.75, 10.11], [-3.31, 4.62, 10.11], [-2.32, 1.23, 10.58], [0.03, 3.68, 11.32], [3.57, 5.38, 11.68], [-3.51, 1.98, 11.67], [-3.49, 4.43, 13.05], [-1.11, 2.93, 13.05], [0.05, 6.14, 13.37], [-2.3, 3.68, 14.16], [-3.33, 2.14, 14.6], [3.39, 5.22, 14.6], [-1.29, 2.77, 15.8], [-3.31, 4.59, 15.8], [2.38, 6.14, 16.24], [0.03, 3.68, 17.03], [3.57, 5.38, 17.35], [-3.51, 1.98, 17.35], [-3.49, 4.43, 18.74], [-1.11, 2.93, 18.74], [0.05, 6.14, 19.06], [-2.3, 3.68, 19.85], [-3.33, 2.14, 20.29], [3.39, 5.22, 20.29], [-1.29, 2.77, 21.49], [-3.31, 4.59, 21.49], [2.38, 6.14, 21.93], [0.03, 3.68, 22.72], [3.57, 5.38, 23.04], [-3.51, 1.98, 23.04], [-3.46, 4.4, 24.46], [-1.09, 2.9, 24.47], [0.07, 6.15, 24.76], [-2.26, 3.67, 25.57], [-3.32, 2.14, 26.05], [3.38, 5.2, 26.06], [-1.24, 2.76, 27.29], [-3.34, 4.63, 27.18], [-2.33, 1.24, 27.68], [0.03, 3.72, 28.79], [3.43, 5.2, 28.84], [-3.38, 2.15, 28.84], [-1.37, 5.05, 48.68], [-2.46, 6.72, 48.13], [-4.65, 2.69, 48.05], [-2.26, 3.39, 47.69], [-3.37, 5.03, 47.02], [-2.2, 7.14, 46.06], [-0.21, 7.13, 45.36], [-5.57, 4.63, 45.18], [-3.13, 5.42, 44.98], [-1.13, 5.44, 44.34], [-4.68, 2.6, 43.27], [-5.78, 4.24, 42.59], [-3.35, 5.02, 42.43], [-0.92, 5.79, 42.27], [-2.02, 7.43, 41.59], [-5.59, 4.58, 40.51], [-3.6, 4.59, 39.83], [-1.16, 5.36, 39.66], [-1.82, 7.77, 39.5], [-4.53, 2.87, 38.82], [-3.4, 4.93, 37.74], [-1.41, 4.93, 37.06], [-2.07, 7.34, 36.9], [-4.34, 3.21, 36.74], [-2.35, 3.21, 36.06], [-1.2, 5.27, 34.97], [-2.29, 6.94, 34.37], [-4.55, 2.81, 34.14], [-2.12, 3.56, 33.97], [-3.25, 5.18, 33.28], [-2.06, 7.31, 32.35], [-0.08, 7.34, 31.65], [-2.51, 3.12, 31.13], [-2.93, 5.57, 31.29], [-0.98, 5.75, 30.6], [-4.46, 6.68, 48.68], [-5.55, 8.36, 48.13], [-7.74, 4.33, 48.05], [-5.35, 5.02, 47.69], [-6.46, 6.66, 47.02], [-5.29, 8.77, 46.06], [-3.3, 8.77, 45.36], [0.62, 1.36, 45.18], [-6.22, 7.06, 44.98], [-4.23, 7.07, 44.34], [-7.77, 4.24, 43.27], [0.4, 0.97, 42.59], [-6.44, 6.65, 42.43], [-4.01, 7.43, 42.27], [-5.11, 9.07, 41.59], [0.6, 1.31, 40.51], [-6.69, 6.22, 39.83], [-4.25, 7.0, 39.66], [-4.92, 9.41, 39.5], [-7.63, 4.5, 38.82], [-6.49, 6.56, 37.74], [-4.5, 6.57, 37.06], [-5.16, 8.98, 36.9], [-7.43, 4.84, 36.74], [-5.44, 4.85, 36.06], [-4.29, 6.92, 34.99], [-5.38, 8.58, 34.36], [-7.63, 4.47, 34.16], [-5.23, 5.21, 33.98], [-6.32, 6.86, 33.25], [-5.1, 8.96, 32.33], [-3.14, 8.96, 31.64], [-5.54, 4.78, 31.23], [-5.99, 7.33, 31.22], [-3.99, 7.23, 30.65], [1.72, 3.41, 48.68], [0.64, 5.08, 48.13], [-1.55, 1.05, 48.05], [0.83, 1.75, 47.69], [-0.27, 3.39, 47.02], [0.9, 5.5, 46.06], [2.89, 5.5, 45.36], [-2.48, 2.99, 45.18], [-0.04, 3.78, 44.98], [1.96, 3.8, 44.34], [-1.59, 0.96, 43.27], [-2.69, 2.6, 42.59], [-0.26, 3.38, 42.43], [2.18, 4.15, 42.27], [1.07, 5.79, 41.59], [-2.49, 2.95, 40.51], [-0.5, 2.95, 39.83], [1.93, 3.73, 39.66], [1.27, 6.14, 39.5], [-1.44, 1.23, 38.82], [-0.31, 3.29, 37.74], [1.69, 3.3, 37.06], [1.03, 5.71, 36.9], [-1.24, 1.57, 36.74], [0.75, 1.58, 36.06], [1.89, 3.64, 34.96], [0.77, 5.26, 34.25], [-1.45, 1.18, 34.13], [0.97, 1.95, 33.95], [-0.16, 3.54, 33.25], [1.08, 5.7, 32.24], [3.06, 5.74, 31.71], [0.73, 1.46, 31.13], [0.22, 4.0, 30.77], [2.37, 4.13, 30.51]], "largest_force_eV_per_A": 0.031}, "notes_on_the_results": {"warnings": ["In r²SCAN's narrower gaps the two crystals' bands overlap, so charge that passes between them may make the offsets too small."]}, "run_times": ["structure search with the learned potential PET-MAD and D3 (249 atoms): 627 s on 16 vCPUs (AMD EPYC).", "r²SCAN+rVV10 potentials and edges of a bulk crystal in our DFT code, 2 runs (5 to 12 atoms): 5 to 11 s each on 16 vCPUs (AMD EPYC, Intel Xeon).", "HSE06 band edges of a bulk crystal in our DFT code, 2 runs (5 to 12 atoms): 5 to 9 s each on 16 vCPUs (AMD EPYC).", "r²SCAN+rVV10 relaxation of a slab in our DFT code, 3 runs (105 to 249 atoms): 95 to 2,152 s each on 16 vCPUs (AMD EPYC).", "r²SCAN+rVV10 single point of a slab in our DFT code, 3 runs (105 to 249 atoms): 66 to 679 s each on 16 vCPUs (AMD EPYC)."]}